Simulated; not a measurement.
{"title": "Ordered monolayers of R–PO(OH)₂ (R = benzyl) on bare Ru(0001)", "method": "Plane-wave PAW DFT in VASP 6.6.1, at 0 K with no vibrations. rev-vdW-DF2 relaxed the structures, and r²SCAN+rVV10, optB88-vdW and BEEF-vdW are single points on those. The three vdW-DFs use VASP's recommended PAW datasets at 500 eV, and r²SCAN+rVV10 harder ones at 600 eV. The single points have real-space projectors, a dipole correction and on a metal a finer mesh of k-points than the relaxations. Smearing is Gaussian, of 0.15 eV on a metal and otherwise 0.03, and energies are extrapolated to none. At each density, rigid molecules with extended chains were packed from random starts, the learned potential PET-MAD-S with D3 relaxed and varied the best of those, and DFT relaxed the lowest few. The free molecule is the lowest of up to four conformers, with its chain extended. A second search on the potential began from the lowest arrangements of the heads and their protons that it had found with ethyl tails. Where a layer seemed to lie too high it had a further start, which was built from a like layer with another tail or on a like face, or came from a longer search on the potential. Further searches started with a ring lying flat on the face, and at each density also with an upright molecule beside it. That one had to stay bound to the face.", "known_errors": "This kind of calculation missed our marks against measured monolayers, each of which was compared at its measured density, or else at the one with the lowest energy per molecule. For 33 layers the change of work function was off by 0.5 to 0.6 eV (69 to 87%, by the functional), mostly too negative, which is about as poor as guessing one value. Only 8 of those were measured from a clean face, and there rev-vdW-DF2 was off by 0.4 eV (56%). The tilts of 22 were off by 23° (109%), mostly too large. The thicknesses of 13 were off by 18%, and the densities of 18 by 19%, both mostly too small. The energies are unchecked. A second, harder search of 55 random layers found a packing over 0.1 eV lower for 3 of them, by up to 0.3 eV (16%). It moved their changes of work function, which depend strongly on the packing, by about 0.14 eV (12%) on average, and by up to 1.6 eV. Finer k-points moved 16 layers' energies by at most 0.02 eV (0.3% on average). The layer is a perfect crystal with at most three molecules in its cell, on a flat face. So small a cell can space the heads unevenly, which overstates a layer's crowding. A real layer has disordered chains, domains and pinholes, and may rebuild the face, as thiolates do on Cu, Ag and Au by binding adatoms. The search started from the stated form of the head, with acidic protons free to move, so another form may be lower. No barrier to forming the layer, or to its falling apart, was calculated. The energies leave out the entropy that a gas loses on binding, and any solvent, so they don't by themselves say which density forms. ", "face": {"name": "bare Ru(0001)", "made": "The slab was cut from the bulk crystal, with 4 atomic layers. The lowest 2 are held at the bulk's places. It keeps the lattice constants of r²SCAN+rVV10, and was relaxed again in each layer's own cell."}, "molecule": {"formula": "C₇H₉O₃P", "smiles": "OP(=O)(O)Cc1ccccc1", "R": "benzyl"}, "equation": "R–PO(OH)₂ → RPO₃H* + ½ H₂", "notation": "* marks what is on the face, and a negative energy is downhill from the clean face and the gas. A tilt is from the face's normal, and the thickness runs from the clean face's highest atom to each molecule's highest, both other than H, and is averaged over the cell's molecules. The change of work function is that of the vacuum level over the face, against that under the slab.", "layers": [{"molecules_per_nm²": 4.54, "area_per_molecule_Å²": 22.0, "molecules_in_the_cell": 2, "k_points": "5×9", "energy_of_the_equation_per_molecule_eV": {"rev-vdW-DF2": -2.25, "r²SCAN+rVV10": -2.62, "optB88-vdW": -2.48, "BEEF-vdW": -1.33}, "energy_per_area_in_rev-vdW-DF2_eV_per_nm²": -10.2, "change_of_work_function_eV": {"rev-vdW-DF2": -2.46, "r²SCAN+rVV10": -2.43, "optB88-vdW": -2.41, "BEEF-vdW": -2.25}, "work_function_of_the_clean_slab_eV": {"rev-vdW-DF2": 5.34, "r²SCAN+rVV10": 5.16, "optB88-vdW": 5.32, "BEEF-vdW": 5.23}, "tilt_of_each_tail_degrees": [45, 58], "thickness_Å": 7.5, "each_molecule's_bonds_to_the_face_Å": ["O–Ru 2.14, O–Ru 2.22, O–Ru 2.50", "O–Ru 2.13, O–Ru 2.21, O–Ru 2.26"], "packings_relaxed_with_the_potential": 239, "DFT's_other_packings_above_it_eV_per_molecule": [0.03, 0.11]}, {"molecules_per_nm²": 3.97, "area_per_molecule_Å²": 25.2, "molecules_in_the_cell": 2, "k_points": "5×8", "energy_of_the_equation_per_molecule_eV": {"rev-vdW-DF2": -2.46, "r²SCAN+rVV10": -2.82, "optB88-vdW": -2.7, "BEEF-vdW": -1.66}, "energy_per_area_in_rev-vdW-DF2_eV_per_nm²": -9.8, "change_of_work_function_eV": {"rev-vdW-DF2": -2.34, "r²SCAN+rVV10": -2.32, "optB88-vdW": -2.29, "BEEF-vdW": -2.13}, "work_function_of_the_clean_slab_eV": {"rev-vdW-DF2": 5.39, "r²SCAN+rVV10": 5.17, "optB88-vdW": 5.33, "BEEF-vdW": 5.24}, "tilt_of_each_tail_degrees": [62, 63], "thickness_Å": 7.1, "each_molecule's_bonds_to_the_face_Å": ["O–Ru 2.16, O–Ru 2.22, O–Ru 2.33", "O–Ru 2.16, O–Ru 2.22, O–Ru 2.33"], "packings_relaxed_with_the_potential": 240, "DFT's_other_packings_above_it_eV_per_molecule": [0.0, 0.05, 0.17]}, {"molecules_per_nm²": 3.17, "area_per_molecule_Å²": 31.5, "molecules_in_the_cell": 2, "k_points": "5×6", "energy_of_the_equation_per_molecule_eV": {"rev-vdW-DF2": -2.79, "r²SCAN+rVV10": -3.16, "optB88-vdW": -2.8, "BEEF-vdW": -1.6}, "energy_per_area_in_rev-vdW-DF2_eV_per_nm²": -8.9, "change_of_work_function_eV": {"rev-vdW-DF2": -2.01, "r²SCAN+rVV10": -1.98, "optB88-vdW": -1.96, "BEEF-vdW": -1.8}, "work_function_of_the_clean_slab_eV": {"rev-vdW-DF2": 5.33, "r²SCAN+rVV10": 5.17, "optB88-vdW": 5.32, "BEEF-vdW": 5.23}, "tilt_of_each_tail_degrees": [109, 60], "thickness_Å": 5.5, "each_molecule's_bonds_to_the_face_Å": ["C–Ru 2.15, C–Ru 2.17, C–Ru 2.18, O–Ru 2.26, C–Ru 2.35, C–Ru 2.37, C–Ru 2.38, O–Ru 2.55, O–Ru 2.57, C–Ru 2.69, C–Ru 2.70, C–Ru 2.70", "O–Ru 2.12, O–Ru 2.17, O–Ru 2.20"], "packings_relaxed_with_the_potential": 240, "doubts": ["Some of these results are doubtful; see the notes after them."], "notes_on_the_results": {"doubts": ["A ring has leant over, and binds the metal through its own carbons, so its values are unlike an upright layer's, which in BEEF-vdW is often the lower.", "A proton has passed between the cell's heads, which hold 0 and 2 acidic H, so the equation gives only their average form."]}}], "between_the_densities": {"molecules_per_nm²_with_the_lowest_energy_per_molecule": {"rev-vdW-DF2": 3.17, "r²SCAN+rVV10": 3.17, "optB88-vdW": 3.17, "BEEF-vdW": 3.97}, "one_density_is_within_0.05_eV_of_the_lowest_in_every_method": false, "energy_of_each_added_molecule_eV": {"from 3.17 to 3.97 per nm²": {"rev-vdW-DF2": -1.2, "r²SCAN+rVV10": -1.5, "optB88-vdW": -2.3, "BEEF-vdW": -1.9}, "from 3.97 to 4.54 per nm²": {"rev-vdW-DF2": -0.8, "r²SCAN+rVV10": -1.2, "optB88-vdW": -1.0, "BEEF-vdW": 1.0}}, "note": "An added molecule's energy is a small difference between two layers, which magnifies their errors several times."}, "structure_of_one_layer": {"molecules_per_nm²": 4.54, "cell_Å": [[-9.44, 2.336, 0.0], [0.0, -4.671, 0.0], [0.0, 0.0, 36.0]], "atoms_Å": ["Ru -6.74 -0.78 1.00 held", "Ru -5.39 -1.56 3.13 held", "Ru -6.74 -0.78 5.28", "Ru -5.39 -1.56 7.33", "Ru -8.09 1.56 1.00 held", "Ru -6.74 0.78 3.13 held", "Ru -8.09 1.55 5.28", "Ru -6.74 0.76 7.32", "Ru -4.05 -0.78 1.00 held", "Ru -2.70 -1.56 3.13 held", "Ru -4.05 -0.78 5.29", "Ru -2.67 -1.54 7.34", "Ru -5.39 -3.11 1.00 held", "Ru -4.05 0.78 3.13 held", "Ru -5.39 -3.11 5.28", "Ru -4.01 0.79 7.34", "Ru -1.35 -0.78 1.00 held", "Ru 0.00 -1.56 3.13 held", "Ru -1.35 -0.78 5.27", "Ru -0.03 -1.57 7.32", "Ru -2.70 -3.11 1.00 held", "Ru -1.35 -3.89 3.13 held", "Ru -2.69 -3.12 5.28", "Ru -1.35 -3.89 7.29", "Ru 0.00 -3.11 1.00 held", "Ru -8.09 -1.56 3.13 held", "Ru -0.00 -3.12 5.27", "Ru -8.11 -1.58 7.33", "O -3.84 -3.69 9.54", "P -4.18 -2.30 10.08", "O -5.39 -1.61 9.47", "O -2.88 -1.38 9.83", "C -4.44 -2.51 11.86", "C -4.69 -1.37 12.81", "C -6.01 -1.04 13.16", "C -6.29 -0.19 14.22", "C -5.26 0.42 14.94", "C -3.95 0.16 14.56", "C -3.66 -0.71 13.50", "H -3.15 -0.39 9.84", "H -3.58 -3.10 12.21", "H -5.29 -3.22 11.89", "H -6.83 -1.50 12.62", "H -7.33 -0.03 14.50", "H -5.48 1.08 15.78", "H -3.12 0.64 15.09", "H -2.62 -0.86 13.23", "O -9.50 0.78 9.46", "P -8.26 1.47 9.99", "O -8.05 2.91 9.54", "O -6.91 0.64 9.57", "C -8.25 1.30 11.78", "C -9.12 2.25 12.56", "C -8.98 2.32 13.95", "C -9.69 3.25 14.70", "C -10.53 4.16 14.06", "C -10.68 4.09 12.68", "C -10.02 3.12 11.93", "H -7.02 -0.36 9.71", "H -7.21 1.37 12.12", "H -8.55 0.25 11.96", "H -8.27 1.66 14.45", "H -9.56 3.29 15.79", "H -11.05 4.93 14.64", "H -11.25 4.84 12.12", "H -10.14 3.12 10.84"]}, "run_times": ["rev-vdW-DF2 relaxation of a molecule in VASP, with the learned potential PET-MAD-S choosing the steps, 4 runs (20 atoms): 367 to 584 s each on 32 vCPUs (AMD EPYC).", "single points of a molecule in VASP, in rev-vdW-DF2, optB88-vdW, BEEF-vdW (20 atoms): 721 s on 32 vCPUs (AMD EPYC).", "single points of a molecule in VASP, in r²SCAN+rVV10 (20 atoms): 303 s on 32 vCPUs (AMD EPYC).", "rev-vdW-DF2 relaxation of a molecule in VASP, with the learned potential PET-MAD-S choosing the steps (2 atoms): 160 s on 8 vCPUs (AMD EPYC).", "single points of a molecule in VASP, in rev-vdW-DF2, optB88-vdW, BEEF-vdW (2 atoms): 206 s on 8 vCPUs (AMD EPYC).", "single points of a molecule in VASP, in r²SCAN+rVV10 (2 atoms): 183 s on 8 vCPUs (AMD EPYC).", "search over packings with the learned potential PET-MAD-S and D3, 15 runs (52 to 78 atoms): 215 to 1,037 s each on 32 vCPUs (AMD EPYC, Intel Xeon).", "rev-vdW-DF2 relaxation in VASP, with the learned potential PET-MAD-S choosing the steps, 8 runs (66 to 78 atoms): 1,677 to 2,419 s each on 32 vCPUs (AMD EPYC, Intel Xeon).", "rev-vdW-DF2 relaxation in VASP, with the learned potential PET-MAD-S choosing the steps, 14 runs (20 to 40 atoms): 989 to 2,908 s each on 16 vCPUs (AMD EPYC, Intel Xeon).", "single points in VASP, in rev-vdW-DF2, optB88-vdW, BEEF-vdW, 6 runs (66 to 78 atoms): 3,127 to 6,600 s each on 32 vCPUs (AMD EPYC, Intel Xeon).", "single points in VASP, in rev-vdW-DF2, optB88-vdW, BEEF-vdW, 6 runs (28 to 40 atoms): 4,227 to 9,970 s each on 16 vCPUs (AMD EPYC, Intel Xeon).", "single points in VASP, in r²SCAN+rVV10, 6 runs (28 to 78 atoms): 5,146 to 12,359 s each on 32 vCPUs (AMD EPYC, Intel Xeon).", "single points in VASP, in rev-vdW-DF2, with spin, 3 runs (66 to 78 atoms): 1,103 to 1,861 s each on 32 vCPUs (AMD EPYC, Intel Xeon).", "search over packings with the learned potential PET-MAD-S and D3, 7 runs (32 to 39 atoms): 196 to 453 s each on 16 vCPUs (AMD EPYC)."]}